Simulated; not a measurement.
{"formula": "PdIn6Ga2O8", "space_group": "Fm-3m", "property": "elastic stiffness", "method": {"name": "r²SCAN, from the stresses under strains of about 1% with the atoms relaxed, at 0 K", "program": "dft", "known_error": "In our tests of r²SCAN on semiconductors and insulators without moments, the bulk modulus was typically 6% from the measured one (167 crystals), and the shear modulus 4%, mostly too high (57)."}, "notes": ["The constants are the independent ones, in Voigt's notation.", "The first three moduli are a polycrystal's, as Hill's means of Reuss's and Voigt's bounds, and they give the sound speeds and the Debye temperature. The hydrostatic bulk modulus is a single crystal's, in the limit of zero pressure. The minimum conductivity is Cahill's estimate of what vibrations alone would carry in the same solid fully disordered, at high temperature, and isn't the crystal's.", "An elastically stable crystal can still have unstable vibrations.", "The remaining notes are on the crystal's structure and ground state.", "The gap of an oxide of Zn, Cd, In or tetravalent Sn in r²SCAN is often half the real one."], "structure": {"cell": {"a": 10.011}, "sites": [["Pd", "4a", 0, 0, 0], ["In", "24e", 0.2525, 0, 0], ["Ga", "8c", 0.25, 0.25, 0.25], ["O", "32f", 0.3587, 0.3587, 0.3587]], "relaxed_in": "r²SCAN", "starting_structure": "a guess, made by putting other elements into another crystal's structure, and relaxing or resizing it with learned potentials"}, "values": {"bulk_modulus_GPa": 139, "shear_modulus_GPa": 58.3, "young_modulus_GPa": 153, "poisson_ratio": 0.32, "elastically_stable": true, "elastic_constants_GPa": {"C11": 255, "C12": 80.5, "C44": 44.3}, "density_g_per_cm3": 7.04, "hydrostatic_bulk_modulus_GPa": 139, "bulk_modulus_bounds_GPa": [139, 139], "shear_modulus_bounds_GPa": [55.2, 61.5], "universal_anisotropy_index": 0.57, "bulk_over_shear_modulus": 2.38, "young_moduli_along_x_y_z_GPa": [216, 216, 216], "linear_compressibilities_along_x_y_z_per_TPa": [2.4, 2.4, 2.4], "longitudinal_sound_speed_km_per_s": 5.55, "transverse_sound_speed_km_per_s": 2.88, "mean_sound_speed_km_per_s": 3.22, "debye_temperature_K": 391, "minimum_lattice_thermal_conductivity_W_per_m_K": 1.0}, "ground_state": {"method": "r²SCAN", "program": "dft", "energy_above_hull_meV_per_atom": 0, "magnetic_order": "none"}, "run_times": {"this_property": ["r²SCAN relaxation in a fixed cell for the elastic constants, 2 runs (17 atoms, 4×4×4 k-mesh, 5 steps): 14 to 19 s each on 16 vCPUs (AMD EPYC)."]}}